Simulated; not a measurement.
{"material": "Pnma Pt₃Ge₂(100) on C2/c SrSiO₃(11-1)", "family": "metals on semiconductors and insulators", "design": {"substrate": "SrSiO3", "film": "Pt3Ge2", "fit": 1}, "method": "One abrupt interface between two stoichiometric slabs in vacuum, at 0 K, with the film strained to the substrate. Indices are on the axes of each space group's standard setting. Each crystal was relaxed beforehand in r²SCAN+rVV10 in VASP. The learned potential PET-MAD ranked its faces and endings, and with D3 chose the arrangement, and but for magnetic metals and some other magnets set the film's thinning and inner displacements and each slab's far face, which DFT holds as they are. r²SCAN+rVV10 in our DFT code (PAW, 480 eV, dipole correction) relaxed up to 6 Å on each side of the interface, and the same atoms of each slab alone, for up to three pairs of endings. The values are those of the pair with the highest work of separation less the cost of its two cuts, which is the potential's less what the bare slabs gain in DFT. Band edges are those of the unstrained bulk crystals in HSE06, plus any spin–orbit shift from r²SCAN in VASP, lined up by the atoms' potentials in each slab's middle, and followed to the interface along any field there.", "check_against_measurements": {"summary": "The barriers were compared with published measurements on 249 pairs, whatever face was measured and with a pair's two barriers related by its measured gap, and were 0.45 eV off for electrons and 0.53 for holes (root mean square), with the largest misses on wide gaps. Their differences between two substrates under one metal beat predicting none, though for electrons only narrowly without the gaps of over 5 eV, but those between two metals on one substrate didn't: they were 0.44 eV off against 0.38, though 70% of those measured at 0.2 eV or more had the right sign. The works were compared with those of 62 pairs, mostly from liquid drops on ceramics or glass and then raised by 28% (the median by which the solid metals' calculated surface energies exceed their liquids' measured surface tensions), and were 0.76 J/m² too high on average, most of all on nitrides, SiC and diamond, and their differences were worse than predicting none (1.04 against 0.54 J/m²). The dipole is unchecked. Where two metals' barriers were calculated to differ by 0.65 eV or more, the measured difference was typically a third of that, so a ranking of metals is the calculation's, and may not hold in real contacts. The 25 electron barriers that were calculated at 0.6 eV or less, with 1.5 eV or more for holes, were 0.5 eV too low on average. About a fifth of the library was added after this comparison: most of its magnets, ordered alloys and semimetals, every crystal of over 24 atoms, and those with Pr, Nd or a noble gas. Eleven electron barriers with those metals, seven of them Cr's, were then 0.77 eV off, or 0.43 without Cr on BN, which was 2.2 eV too low. Three more were stopped unfinished.", "properties": {"electron barrier": {"bar": "missed, with an error in a change of substrate of 0.63 eV, against a bar of 0.40 and 1.31 for predicting no change", "least_change_taken_as_resolved": "0.65 eV"}, "hole barrier": {"bar": "missed, with an error in a change of substrate of 0.80 eV, against a bar of 0.40 and 1.71 for predicting no change", "least_change_taken_as_resolved": "0.8 eV"}}, "failed": {"a barrier's change between two metals on one substrate": "an error of 0.44 eV, against a bar of 0.40 and 0.38 for predicting no change", "work of separation": "an error in a change of 1.04 J/m², against a bar of 0.45 and 0.54 for predicting no change"}}, "known_limit": "Against measurements of liquid metals on crystals with a gap, this method's works of separation did worse than predicting no change. They are those of ideal, clean faces, and can be many times the measured ones, above all on diamond, SiC and nitrides.", "warnings": ["Only those faces of SrSiO₃ that have small cells were tried, so it may have one of lower energy.", "Only those faces of Pt₃Ge₂ that have small cells were tried, so it may have one of lower energy.", "Nothing tests how far the two crystals would react in time, or whether this interface could be grown. Other faces, endings or oxygen contents can give very different values."], "caution": "Some of these results are doubtful; see the notes after them.", "substrate": {"formula": "SrSiO3", "space_group": "C2/c", "lattice_lengths_A": [12.29, 7.119, 10.878], "face": "(11-1)", "cells_in_the_ending": 1, "outer_planes_before_relaxing": "O, SiO₂ at 1.2 Å, Sr₂ at 1.6 Å, O₂ at 2.0 Å (the cut goes through a plane of SrSiO₃, and leaves it partly filled, with SrSiO₂)", "on_the_relaxed_bare_face": "each element's outermost atom lies at a depth of 0.0 Å for O, 0.9 Å for Si and 1.5 Å for Sr", "hse06_gap_eV": 6.46, "r2scan_rvv10_gap_without_spin_orbit_coupling_eV": 5.24, "spin_orbit_coupling_included": true, "bare_ionisation_energy_eV": 8.0, "bare_electron_affinity_eV": 1.54}, "film": {"formula": "Pt3Ge2", "space_group": "Pnma", "lattice_lengths_A": [12.284, 7.568, 6.879], "face": "(100)", "cells_in_the_ending": 1, "outer_planes_before_relaxing": "Pt₂, Ge₄ at 0.4 Å, Pt₂ at 0.8 Å, Pt₄ at 2.4 Å", "on_the_relaxed_bare_face": "each element's outermost atom lies at a depth of 0.0 Å for Ge and 0.3 Å for Pt", "note": "The lattice lengths are the unstrained crystal's, and the bare levels the strained film's.", "bare_work_function_eV": 4.93}, "fit": "3 cells of Pt₃Ge₂(100) on 2 of SrSiO₃(11-1), with [001] along [1-10], in 155.4 Å² and 360 atoms; the film is strained by +3.3% and −3.6% in the plane and +0.9% along its normal", "values": {"electron_barrier_eV": 2.1, "hole_barrier_eV": 4.36, "work_of_separation_J_per_m2": 0.74, "shortest_distance_across_A": 1.9, "interface_dipole_eV": 1.28}, "standard_errors": {}, "definitions": {"electron_barrier_eV": "The substrate's conduction edge less the Fermi level.", "hole_barrier_eV": "The Fermi level less the substrate's valence edge.", "work_of_separation_J_per_m2": "The energy to part the interface into two relaxed slabs, with the film still strained.", "shortest_distance_across_A": "The shortest distance between an atom of the substrate and one of the film.", "interface_dipole_eV": "How far joining raises the film's levels against the substrate's, from where a common vacuum level puts them."}, "search": ["the learned potential PET-MAD, with D3's dispersion, relaxed 32 placings of 2 pairs of endings, and has a work of separation of 0.84 J/m² for this one", "SrSiO₃ ends, before relaxing and in one cell of its face, in O, SiO₂ at 1.2 Å, Sr₂ at 1.6 Å, O₂ at 2.0 Å (the cut goes through a plane of SrSiO₃, and leaves it partly filled, with SrSiO₂)", "Pt₃Ge₂ ends, before relaxing and in one cell of its face, in Pt₂, Ge₄ at 0.4 Å, Pt₂ at 0.8 Å, Pt₄ at 2.4 Å"], "other_endings": ["in the same DFT with Pt₃Ge₂ ending in Pt₄, Ge₄ at 1.1 Å, Pt₄ at 2.2 Å, which ranks 0.07 J/m² behind: electron barrier 2.84 eV, hole barrier 3.62 eV, dipole +0.66 eV and work of separation 0.71 J/m², with a bare work function of 5.04 eV for Pt₃Ge₂ and Pt–O nearest across (its joined cell's furthest atom, of O, moved 0.57 Å)"], "bonding": "shortest distance across 1.90 Å (Ge–O, the film's atom first); contacts within 1.17 times their covalent radii and 0.7 Å of both atoms' shortest: Ge–O 2.6 per nm² at 1.90–1.95 Å, Pt–Sr 3.2 per nm² at 3.18–3.53 Å, Ge–Sr 2.6 per nm² at 3.29–3.54 Å", "structure": {"cell_A": [[7.102, 0.0, 0.0], [-0.164, 21.884, 0.0], [0.0, 0.0, 50.4]], "symbols": "O O Si O Sr Sr O O O Si O Si O O Sr Sr O O Si O Si O O O Sr Sr O O Si O O Si O O Sr Sr O O O Si O Si O O Sr Sr O O Si O Si O O O Sr Sr O O Si O O Si O O Sr Sr O O O Si O Si O O Sr Sr O O Si O Si O O O Sr Sr O O Si O O Si O O Sr Sr O O O Si O Si O O Sr Sr O O Si O Si O O O Sr Sr O Si O O O O Si O Sr Sr O O O Si O Si O O Sr Sr O O Si O Si O O O Sr Sr O O Si O O Si O O Sr Sr O O O Si O Si O O Sr Sr O O Si O Si O O O Sr Sr O O Si O O Si O O Sr Sr O O O Si O Si O O Sr Sr O O Si O Si O O O Sr Sr O O Si O O Si O O Sr Sr O O O Si O Si O O Sr Sr O O Si O Si O O O Sr Sr O Si O O Pt Pt Pt Pt Ge Ge Ge Ge Pt Pt Pt Pt Pt Pt Ge Ge Ge Ge Pt Pt Pt Pt Pt Pt Ge Ge Ge Ge Pt Pt Pt Pt Pt Pt Ge Ge Ge Ge Pt Pt Pt Pt Pt Pt Ge Ge Ge Ge Pt Pt Pt Pt Pt Pt Ge Ge Ge Ge Pt Pt Pt Pt Pt Pt Ge Ge Ge Ge Pt Pt Pt Pt Pt Pt Ge Ge Ge Ge Pt Pt Pt Pt Pt Pt Ge Ge Ge Ge Pt Pt Pt Pt Pt Pt Ge Ge Ge Ge Pt Pt Pt Pt Pt Pt Ge Ge Ge Ge Pt Pt Pt Pt Pt Pt Ge Ge Ge Ge Pt Pt", "substrate_atoms": 240, "positions_from_the_learned_potential_A": [[2.87, 5.19, 7.29], [3.14, 7.92, 8.19], [3.39, 6.34, 8.22], [5.06, 6.26, 8.46], [5.39, 8.81, 8.82], [1.75, 3.68, 8.76], [0.52, 9.97, 9.05], [6.81, 4.49, 9.42], [2.73, 5.9, 9.74], [6.01, 5.82, 9.72], [0.78, 1.71, 9.95], [0.36, 0.18, 10.11], [6.7, 7.19, 10.22], [5.79, 0.22, 10.34], [1.84, 8.24, 10.41], [5.51, 2.8, 10.74], [5.0, 5.37, 10.98], [4.09, 9.21, 11.0], [3.35, 5.26, 11.12], [3.05, 3.68, 11.06], [4.75, 10.55, 11.57], [0.93, 10.63, 11.57], [4.06, 0.87, 12.14], [2.96, 6.24, 12.31], [1.94, 1.97, 12.49], [5.39, 7.4, 12.62], [5.78, 10.07, 12.79], [6.55, 2.96, 12.84], [0.34, 10.01, 13.01], [0.72, 8.47, 13.08], [6.49, 5.61, 13.87], [6.87, 4.06, 13.94], [0.76, 0.15, 14.14], [1.43, 4.02, 14.16], [1.82, 6.66, 14.36], [5.35, 1.15, 14.46], [4.26, 7.72, 14.75], [3.2, 2.25, 14.87], [6.24, 3.5, 15.37], [2.45, 3.55, 15.4], [4.22, 10.34, 15.81], [3.87, 8.79, 15.87], [3.14, 4.88, 15.94], [2.21, 8.69, 16.06], [5.37, 5.86, 16.34], [1.86, 0.39, 16.34], [1.43, 3.02, 16.61], [0.5, 6.83, 16.73], [6.87, 2.93, 16.81], [6.52, 1.38, 16.87], [1.19, 8.16, 17.27], [4.51, 8.21, 17.3], [0.44, 9.46, 17.8], [6.48, 4.0, 17.92], [5.39, 10.57, 18.21], [1.82, 5.06, 18.31], [2.21, 7.7, 18.51], [2.97, 0.62, 18.53], [3.87, 7.65, 18.73], [4.25, 6.1, 18.81], [2.92, 3.27, 19.56], [3.31, 1.72, 19.64], [4.21, 8.75, 19.84], [4.96, 1.67, 19.86], [5.35, 4.31, 20.06], [1.7, 9.75, 20.16], [0.69, 5.37, 20.45], [6.65, 10.85, 20.57], [2.67, 1.16, 21.07], [5.98, 1.21, 21.1], [0.65, 8.0, 21.5], [0.3, 6.44, 21.56], [6.67, 2.54, 21.64], [5.75, 6.35, 21.76], [1.8, 3.51, 22.03], [5.31, 8.99, 22.03], [4.96, 0.68, 22.31], [4.03, 4.49, 22.43], [3.3, 0.58, 22.5], [2.87, 9.97, 22.56], [4.73, 5.82, 22.97], [0.94, 5.87, 23.0], [3.97, 7.12, 23.5], [2.92, 1.66, 23.62], [1.82, 8.22, 23.91], [5.35, 2.71, 24.01], [5.74, 5.35, 24.21], [6.42, 9.22, 24.23], [0.3, 5.31, 24.43], [0.68, 3.76, 24.5], [6.43, 0.9, 25.3], [6.75, 10.3, 25.35], [0.62, 6.41, 25.54], [1.3, 10.26, 25.62], [1.76, 1.96, 25.72], [5.18, 7.39, 25.85], [4.22, 3.12, 26.12], [3.06, 8.49, 26.33], [6.1, 9.67, 26.76], [2.3, 9.78, 26.87], [4.08, 5.71, 27.34], [3.79, 4.14, 27.25], [3.03, 0.16, 27.44], [2.13, 4.0, 27.4], [5.3, 1.14, 27.75], [1.62, 6.58, 27.65], [1.3, 9.19, 28.08], [0.37, 2.16, 28.01], [6.72, 9.18, 28.23], [6.35, 7.63, 28.35], [1.06, 3.48, 28.57], [4.41, 3.51, 28.66], [0.31, 4.81, 29.0], [6.38, 10.32, 29.26], [5.47, 5.89, 29.73], [1.63, 0.37, 29.64], [2.04, 2.86, 29.77], [3.63, 3.1, 30.04], [4.25, 1.62, 30.3], [3.81, 4.41, 30.95], [2.78, 16.13, 7.29], [3.06, 18.86, 8.19], [3.31, 17.28, 8.22], [4.98, 17.2, 8.46], [5.31, 19.75, 8.82], [1.67, 14.62, 8.76], [0.43, 20.91, 9.05], [6.73, 15.43, 9.42], [2.64, 16.84, 9.74], [5.93, 16.77, 9.72], [0.7, 12.65, 9.95], [0.28, 11.12, 10.11], [6.62, 18.13, 10.22], [5.7, 11.16, 10.34], [1.76, 19.19, 10.41], [5.43, 13.74, 10.74], [4.92, 16.31, 10.98], [4.01, 20.16, 11.0], [3.27, 16.2, 11.12], [2.97, 14.62, 11.06], [4.67, 21.49, 11.57], [0.85, 21.57, 11.57], [3.98, 11.82, 12.14], [2.88, 17.18, 12.31], [1.86, 12.92, 12.49], [5.31, 18.34, 12.62], [5.7, 21.01, 12.79], [6.47, 13.9, 12.84], [0.26, 20.95, 13.01], [0.64, 19.41, 13.08], [6.41, 16.55, 13.87], [6.79, 15.01, 13.94], [0.67, 11.09, 14.14], [1.35, 14.96, 14.16], [1.74, 17.6, 14.36], [5.27, 12.09, 14.46], [4.17, 18.66, 14.75], [3.12, 13.19, 14.87], [6.15, 14.44, 15.37], [2.36, 14.49, 15.4], [4.13, 21.28, 15.81], [3.79, 19.73, 15.87], [3.06, 15.82, 15.94], [2.13, 19.63, 16.06], [5.29, 16.8, 16.34], [1.78, 11.33, 16.34], [1.34, 13.97, 16.61], [0.42, 17.78, 16.73], [6.79, 13.87, 16.81], [6.44, 12.32, 16.87], [1.11, 19.11, 17.27], [4.42, 19.16, 17.3], [0.35, 20.41, 17.8], [6.4, 14.94, 17.92], [5.31, 21.51, 18.21], [1.74, 16.0, 18.31], [2.13, 18.64, 18.51], [2.88, 11.57, 18.53], [3.79, 18.59, 18.73], [4.17, 17.05, 18.81], [2.84, 14.21, 19.56], [3.22, 12.66, 19.64], [4.12, 19.69, 19.84], [4.88, 12.62, 19.86], [5.27, 15.26, 20.06], [1.62, 20.69, 20.16], [0.61, 16.31, 20.45], [6.57, 21.79, 20.57], [2.58, 12.1, 21.07], [5.9, 12.15, 21.1], [0.57, 18.94, 21.5], [0.22, 17.39, 21.56], [6.59, 13.48, 21.64], [5.67, 17.29, 21.76], [1.72, 14.46, 22.03], [5.23, 19.93, 22.03], [4.88, 11.62, 22.31], [3.95, 15.43, 22.43], [3.22, 11.53, 22.5], [2.79, 20.92, 22.56], [4.65, 16.76, 22.97], [0.86, 16.81, 23.0], [3.89, 18.06, 23.5], [2.83, 12.6, 23.62], [1.74, 19.17, 23.91], [5.27, 13.66, 24.01], [5.66, 16.3, 24.21], [6.34, 20.16, 24.23], [0.22, 16.25, 24.43], [0.6, 14.7, 24.5], [6.36, 11.84, 25.32], [6.66, 21.24, 25.35], [0.55, 17.33, 25.56], [1.21, 21.19, 25.61], [1.7, 12.91, 25.75], [5.11, 18.31, 25.87], [4.17, 14.05, 26.14], [2.99, 19.42, 26.32], [6.01, 20.64, 26.76], [2.22, 20.71, 26.85], [4.04, 16.61, 27.4], [3.75, 15.04, 27.31], [2.97, 11.09, 27.48], [2.11, 14.88, 27.48], [5.26, 12.06, 27.75], [1.55, 17.5, 27.72], [1.22, 20.14, 28.07], [0.37, 13.04, 28.18], [6.64, 20.14, 28.23], [6.29, 18.59, 28.32], [1.07, 14.38, 28.69], [4.4, 14.35, 28.69], [0.3, 15.71, 29.08], [6.33, 21.29, 29.25], [5.45, 16.83, 29.73], [1.52, 11.25, 29.77], [2.08, 13.82, 29.91], [3.7, 13.95, 30.12], [4.25, 12.45, 30.4], [4.08, 15.2, 31.06], [1.24, 7.57, 43.11], [1.26, 4.82, 43.11], [4.83, 7.57, 43.05], [4.84, 4.81, 43.04], [1.28, 2.54, 42.37], [4.84, 2.54, 42.26], [3.03, 6.19, 42.16], [6.61, 6.19, 42.11], [3.03, 1.18, 41.01], [3.0, 3.92, 41.0], [6.67, 1.18, 40.98], [6.64, 3.91, 40.98], [2.93, 6.2, 39.5], [6.75, 6.19, 39.47], [4.84, 4.51, 39.1], [4.82, 7.88, 39.08], [1.29, 4.23, 39.03], [1.32, 0.87, 39.02], [3.26, 2.54, 38.65], [6.49, 2.55, 38.61], [3.03, 7.57, 37.1], [3.02, 4.79, 37.04], [6.63, 7.6, 37.05], [6.56, 4.84, 37.07], [3.06, 2.58, 36.01], [6.49, 2.57, 36.08], [1.28, 6.2, 35.79], [4.82, 6.21, 35.82], [1.2, 1.08, 35.19], [1.07, 3.91, 34.8], [4.81, 1.13, 34.98], [4.88, 4.02, 34.66], [1.3, 6.26, 33.11], [5.21, 6.34, 33.05], [6.75, 4.48, 32.68], [6.69, 8.3, 33.0], [3.22, 4.7, 32.77], [4.58, 1.09, 32.09], [2.86, 2.29, 33.33], [6.49, 2.16, 33.05], [1.3, 0.27, 43.11], [1.15, 19.41, 43.11], [4.89, 0.28, 43.05], [4.73, 19.4, 43.04], [1.17, 17.13, 42.37], [4.73, 17.13, 42.26], [2.92, 20.78, 42.16], [6.5, 20.78, 42.11], [2.92, 15.77, 41.01], [2.89, 18.51, 41.0], [6.56, 15.77, 40.98], [6.53, 18.5, 40.98], [2.82, 20.79, 39.5], [6.64, 20.78, 39.47], [4.73, 19.09, 39.1], [4.88, 0.58, 39.08], [1.18, 18.82, 39.03], [1.21, 15.46, 39.02], [3.15, 17.13, 38.65], [6.38, 17.14, 38.61], [3.11, 0.28, 37.13], [3.01, 19.36, 37.11], [6.54, 0.25, 37.14], [6.37, 19.35, 37.06], [2.96, 17.07, 35.96], [6.44, 17.15, 35.88], [1.15, 20.69, 36.01], [4.7, 20.75, 35.77], [1.19, 15.61, 34.81], [1.19, 18.51, 34.9], [4.8, 15.7, 34.59], [4.47, 18.57, 34.75], [2.94, 21.03, 32.5], [5.8, 21.04, 32.94], [0.83, 19.7, 32.69], [1.09, 0.52, 32.81], [3.68, 18.69, 32.36], [3.18, 15.56, 32.72], [1.62, 17.28, 32.3], [6.08, 18.16, 32.6], [1.19, 14.86, 43.11], [1.2, 12.11, 43.11], [4.78, 14.87, 43.05], [4.78, 12.1, 43.04], [1.23, 9.84, 42.37], [4.79, 9.84, 42.26], [2.98, 13.49, 42.16], [6.56, 13.48, 42.11], [2.98, 8.47, 41.01], [2.95, 11.21, 41.0], [6.61, 8.47, 40.98], [6.59, 11.2, 40.98], [2.88, 13.49, 39.5], [6.7, 13.49, 39.47], [4.79, 11.8, 39.1], [4.77, 15.17, 39.08], [1.24, 11.52, 39.03], [1.26, 8.16, 39.02], [3.2, 9.84, 38.65], [6.43, 9.84, 38.61], [3.04, 14.89, 37.1], [3.06, 12.11, 37.14], [6.4, 14.92, 37.06], [6.51, 12.12, 37.12], [3.1, 9.86, 36.06], [6.56, 9.84, 36.0], [1.21, 13.53, 36.04], [4.77, 13.5, 35.82], [1.4, 8.48, 34.77], [1.25, 11.29, 35.07], [4.76, 8.43, 34.78], [4.8, 11.23, 34.87], [3.22, 13.35, 33.66], [6.07, 13.46, 33.27], [1.15, 12.58, 32.82], [6.72, 15.8, 32.87], [4.61, 11.65, 32.09], [3.14, 8.04, 32.84], [2.7, 10.46, 32.87], [6.7, 10.71, 32.81]], "relaxed_positions_A": [[2.87, 5.19, 7.29], [3.14, 7.92, 8.19], [3.39, 6.34, 8.22], [5.06, 6.26, 8.46], [5.39, 8.81, 8.82], [1.75, 3.68, 8.76], [0.52, 9.97, 9.05], [6.81, 4.49, 9.42], [2.73, 5.9, 9.74], [6.01, 5.82, 9.72], [0.78, 1.71, 9.95], [0.36, 0.18, 10.11], [6.7, 7.19, 10.22], [5.79, 0.22, 10.34], [1.84, 8.24, 10.41], [5.51, 2.8, 10.74], [5.0, 5.37, 10.98], [4.09, 9.21, 11.0], [3.35, 5.26, 11.12], [3.05, 3.68, 11.06], [4.75, 10.55, 11.57], [0.93, 10.63, 11.57], [4.06, 0.87, 12.14], [2.96, 6.24, 12.31], [1.94, 1.97, 12.49], [5.39, 7.4, 12.62], [5.78, 10.07, 12.79], [6.55, 2.96, 12.84], [0.34, 10.01, 13.01], [0.72, 8.47, 13.08], [6.49, 5.61, 13.87], [6.87, 4.06, 13.94], [0.76, 0.15, 14.14], [1.43, 4.02, 14.16], [1.82, 6.66, 14.36], [5.35, 1.15, 14.46], [4.26, 7.72, 14.75], [3.2, 2.25, 14.87], [6.24, 3.5, 15.37], [2.45, 3.55, 15.4], [4.22, 10.34, 15.81], [3.87, 8.79, 15.87], [3.14, 4.88, 15.94], [2.21, 8.69, 16.06], [5.37, 5.86, 16.34], [1.86, 0.39, 16.34], [1.43, 3.02, 16.61], [0.5, 6.83, 16.73], [6.87, 2.93, 16.81], [6.52, 1.38, 16.87], [1.19, 8.16, 17.27], [4.51, 8.21, 17.3], [0.44, 9.46, 17.8], [6.48, 4.0, 17.92], [5.39, 10.57, 18.21], [1.82, 5.06, 18.31], [2.21, 7.7, 18.51], [2.97, 0.62, 18.53], [3.87, 7.65, 18.73], [4.25, 6.1, 18.81], [2.92, 3.27, 19.56], [3.31, 1.72, 19.64], [4.21, 8.75, 19.84], [4.96, 1.67, 19.86], [5.35, 4.31, 20.06], [1.7, 9.75, 20.16], [0.69, 5.37, 20.45], [6.65, 10.85, 20.57], [2.67, 1.16, 21.07], [5.98, 1.21, 21.1], [0.65, 8.0, 21.5], [0.3, 6.44, 21.56], [6.67, 2.54, 21.64], [5.75, 6.35, 21.76], [1.8, 3.51, 22.03], [5.31, 8.99, 22.03], [4.96, 0.68, 22.31], [4.03, 4.49, 22.43], [3.3, 0.58, 22.5], [2.87, 9.97, 22.56], [4.73, 5.82, 22.97], [0.94, 5.87, 23.0], [3.97, 7.12, 23.5], [2.92, 1.66, 23.62], [1.82, 8.22, 23.91], [5.35, 2.71, 24.01], [5.74, 5.35, 24.21], [6.42, 9.22, 24.23], [0.3, 5.31, 24.43], [0.68, 3.76, 24.5], [6.44, 0.91, 25.26], [6.75, 10.31, 25.34], [0.63, 6.41, 25.53], [1.3, 10.27, 25.6], [1.77, 1.96, 25.74], [5.2, 7.4, 25.87], [4.22, 3.14, 26.09], [3.07, 8.5, 26.3], [6.1, 9.7, 26.75], [2.31, 9.79, 26.85], [4.08, 5.73, 27.3], [3.79, 4.16, 27.22], [3.05, 0.18, 27.41], [2.14, 4.02, 27.36], [5.31, 1.15, 27.77], [1.63, 6.61, 27.68], [1.3, 9.21, 28.05], [0.39, 2.16, 27.98], [6.72, 9.2, 28.22], [6.35, 7.65, 28.32], [1.06, 3.5, 28.54], [4.41, 3.53, 28.63], [0.29, 4.82, 28.93], [6.38, 10.35, 29.24], [5.48, 5.91, 29.73], [1.65, 0.4, 29.64], [2.05, 2.91, 29.74], [3.64, 3.11, 30.03], [4.26, 1.62, 30.25], [3.87, 4.41, 30.94], [2.78, 16.13, 7.29], [3.06, 18.86, 8.19], [3.31, 17.28, 8.22], [4.98, 17.2, 8.46], [5.31, 19.75, 8.82], [1.67, 14.62, 8.76], [0.43, 20.91, 9.05], [6.73, 15.43, 9.42], [2.64, 16.84, 9.74], [5.93, 16.77, 9.72], [0.7, 12.65, 9.95], [0.28, 11.12, 10.11], [6.62, 18.13, 10.22], [5.7, 11.16, 10.34], [1.76, 19.19, 10.41], [5.43, 13.74, 10.74], [4.92, 16.31, 10.98], [4.01, 20.16, 11.0], [3.27, 16.2, 11.12], [2.97, 14.62, 11.06], [4.67, 21.49, 11.57], [0.85, 21.57, 11.57], [3.98, 11.82, 12.14], [2.88, 17.18, 12.31], [1.86, 12.92, 12.49], [5.31, 18.34, 12.62], [5.7, 21.01, 12.79], [6.47, 13.9, 12.84], [0.26, 20.95, 13.01], [0.64, 19.41, 13.08], [6.41, 16.55, 13.87], [6.79, 15.01, 13.94], [0.67, 11.09, 14.14], [1.35, 14.96, 14.16], [1.74, 17.6, 14.36], [5.27, 12.09, 14.46], [4.17, 18.66, 14.75], [3.12, 13.19, 14.87], [6.15, 14.44, 15.37], [2.36, 14.49, 15.4], [4.13, 21.28, 15.81], [3.79, 19.73, 15.87], [3.06, 15.82, 15.94], [2.13, 19.63, 16.06], [5.29, 16.8, 16.34], [1.78, 11.33, 16.34], [1.34, 13.97, 16.61], [0.42, 17.78, 16.73], [6.79, 13.87, 16.81], [6.44, 12.32, 16.87], [1.11, 19.11, 17.27], [4.42, 19.16, 17.3], [0.35, 20.41, 17.8], [6.4, 14.94, 17.92], [5.31, 21.51, 18.21], [1.74, 16.0, 18.31], [2.13, 18.64, 18.51], [2.88, 11.57, 18.53], [3.79, 18.59, 18.73], [4.17, 17.05, 18.81], [2.84, 14.21, 19.56], [3.22, 12.66, 19.64], [4.12, 19.69, 19.84], [4.88, 12.62, 19.86], [5.27, 15.26, 20.06], [1.62, 20.69, 20.16], [0.61, 16.31, 20.45], [6.57, 21.79, 20.57], [2.58, 12.1, 21.07], [5.9, 12.15, 21.1], [0.57, 18.94, 21.5], [0.22, 17.39, 21.56], [6.59, 13.48, 21.64], [5.67, 17.29, 21.76], [1.72, 14.46, 22.03], [5.23, 19.93, 22.03], [4.88, 11.62, 22.31], [3.95, 15.43, 22.43], [3.22, 11.53, 22.5], [2.79, 20.92, 22.56], [4.65, 16.76, 22.97], [0.86, 16.81, 23.0], [3.89, 18.06, 23.5], [2.83, 12.6, 23.62], [1.74, 19.17, 23.91], [5.27, 13.66, 24.01], [5.66, 16.3, 24.21], [6.34, 20.16, 24.23], [0.22, 16.25, 24.43], [0.6, 14.7, 24.5], [6.36, 11.85, 25.28], [6.66, 21.25, 25.34], [0.56, 17.34, 25.55], [1.22, 21.21, 25.58], [1.7, 12.91, 25.77], [5.13, 18.33, 25.89], [4.18, 14.06, 26.12], [3.01, 19.45, 26.28], [6.02, 20.66, 26.75], [2.23, 20.72, 26.82], [4.04, 16.62, 27.36], [3.76, 15.04, 27.29], [2.98, 11.11, 27.44], [2.11, 14.89, 27.44], [5.25, 12.07, 27.78], [1.56, 17.52, 27.72], [1.23, 20.14, 28.03], [0.37, 13.05, 28.12], [6.66, 20.16, 28.22], [6.28, 18.61, 28.3], [1.06, 14.39, 28.65], [4.38, 14.37, 28.68], [0.26, 15.72, 28.98], [6.35, 21.32, 29.24], [5.42, 16.84, 29.7], [1.49, 11.27, 29.79], [2.07, 13.85, 29.86], [3.68, 13.96, 30.12], [4.21, 12.46, 30.38], [4.05, 15.21, 31.05], [1.21, 7.56, 43.1], [1.23, 4.81, 43.09], [4.81, 7.57, 43.03], [4.81, 4.81, 43.02], [1.25, 2.54, 42.35], [4.81, 2.54, 42.24], [3.0, 6.19, 42.15], [6.58, 6.19, 42.1], [3.0, 1.18, 40.99], [2.97, 3.91, 40.99], [6.64, 1.17, 40.96], [6.61, 3.91, 40.96], [2.9, 6.19, 39.49], [6.72, 6.19, 39.46], [4.81, 4.5, 39.08], [4.79, 7.88, 39.07], [1.26, 4.22, 39.01], [1.29, 0.87, 39.0], [3.23, 2.54, 38.63], [6.46, 2.55, 38.6], [2.97, 7.57, 37.08], [2.96, 4.81, 37.04], [6.63, 7.6, 37.02], [6.53, 4.85, 37.05], [3.03, 2.59, 36.02], [6.44, 2.58, 36.07], [1.24, 6.21, 35.75], [4.77, 6.2, 35.83], [1.15, 1.14, 35.19], [1.09, 3.92, 34.82], [4.75, 1.14, 35.0], [4.8, 4.03, 34.62], [1.32, 6.23, 33.1], [5.24, 6.35, 33.04], [6.75, 4.47, 32.71], [6.67, 8.35, 32.96], [3.19, 4.64, 32.75], [4.55, 1.11, 32.06], [2.79, 2.22, 33.28], [6.44, 2.15, 33.08], [1.27, 0.27, 43.1], [1.12, 19.4, 43.09], [4.86, 0.28, 43.03], [4.7, 19.4, 43.02], [1.14, 17.13, 42.35], [4.7, 17.13, 42.24], [2.89, 20.78, 42.15], [6.47, 20.78, 42.1], [2.89, 15.77, 40.99], [2.86, 18.5, 40.99], [6.53, 15.76, 40.96], [6.5, 18.5, 40.96], [2.79, 20.78, 39.49], [6.61, 20.78, 39.46], [4.7, 19.09, 39.08], [4.85, 0.58, 39.07], [1.16, 18.81, 39.01], [1.18, 15.46, 39.0], [3.12, 17.13, 38.63], [6.35, 17.14, 38.6], [3.06, 0.27, 37.13], [2.96, 19.38, 37.1], [6.51, 0.25, 37.13], [6.43, 19.38, 37.07], [3.0, 17.08, 35.97], [6.49, 17.14, 35.93], [1.13, 20.73, 35.95], [4.68, 20.74, 35.76], [1.18, 15.69, 34.84], [1.21, 18.56, 34.9], [4.86, 15.65, 34.58], [4.62, 18.51, 34.84], [2.86, 21.09, 32.45], [5.65, 21.0, 32.87], [0.74, 19.73, 32.68], [0.96, 0.44, 32.85], [3.7, 18.81, 32.46], [3.22, 15.54, 32.74], [1.68, 17.32, 32.47], [6.05, 18.14, 32.53], [1.16, 14.86, 43.1], [1.17, 12.11, 43.09], [4.75, 14.87, 43.03], [4.76, 12.1, 43.02], [1.2, 9.84, 42.35], [4.76, 9.84, 42.24], [2.95, 13.49, 42.15], [6.53, 13.48, 42.1], [2.95, 8.47, 40.99], [2.92, 11.21, 40.99], [6.58, 8.47, 40.96], [6.56, 11.2, 40.96], [2.85, 13.49, 39.49], [6.67, 13.49, 39.46], [4.76, 11.8, 39.08], [4.74, 15.17, 39.07], [1.21, 11.52, 39.01], [1.23, 8.16, 39.0], [3.17, 9.84, 38.63], [6.41, 9.84, 38.6], [3.0, 14.88, 37.08], [3.02, 12.11, 37.13], [6.44, 14.9, 37.05], [6.56, 12.11, 37.1], [3.1, 9.88, 36.05], [6.56, 9.84, 35.97], [1.21, 13.52, 35.96], [4.76, 13.49, 35.85], [1.43, 8.48, 34.73], [1.25, 11.27, 35.03], [4.74, 8.42, 34.8], [4.82, 11.25, 34.86], [3.3, 13.31, 33.64], [6.09, 13.51, 33.17], [1.17, 12.65, 32.82], [6.75, 15.82, 32.81], [4.61, 11.59, 32.07], [3.14, 7.99, 32.79], [2.7, 10.41, 32.89], [6.75, 10.76, 32.76]], "largest_force_eV_per_A": 0.059}, "notes_on_the_results": {"warnings": ["SrSiO₃'s bare levels, and so the dipole, are those of its partly filled plane, and may be far from a real surface's. So may the line-up, where the crystals hardly bond.", "The joined cell has rearranged, moving an atom of Pt in Pt₃Ge₂ by 2.1 Å, and another search could end elsewhere.", "Alone, the slab of Pt₃Ge₂ has rearranged, moving an atom of Pt by 2.3 Å, much as in the joined cell. Its bare levels are that slab's, and the work is measured against it."]}, "run_times": ["structure search with the learned potential PET-MAD and D3 (360 atoms): 1,030 s on 16 vCPUs (Intel Xeon).", "r²SCAN+rVV10 potentials and edges of a bulk crystal in our DFT code (30 atoms): 16 s on 16 vCPUs (AMD EPYC).", "HSE06 band edges of a bulk crystal in our DFT code (30 atoms): 9 s on 60 vCPUs (AMD EPYC).", "r²SCAN+rVV10 relaxation of a slab in our DFT code, 2 runs (360 atoms): 2,292 to 3,079 s each on 60 vCPUs (AMD EPYC, Intel Xeon).", "r²SCAN+rVV10 single point of a slab in our DFT code, 2 runs (360 atoms): 867 to 1,374 s each on 60 vCPUs (AMD EPYC, Intel Xeon).", "r²SCAN+rVV10 relaxation of a slab in our DFT code, 3 runs (120 to 240 atoms): 231 to 494 s each on 16 vCPUs (AMD EPYC).", "r²SCAN+rVV10 single point of a slab in our DFT code, 3 runs (120 to 240 atoms): 167 to 441 s each on 16 vCPUs (AMD EPYC)."]}